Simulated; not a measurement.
{"formula": "Fr2SnI6", "space_group": "Fm-3m", "property": "effective masses", "method": {"name": "r²SCAN+rVV10 without spin–orbit coupling or phonons, as the bare bands' conductivity masses, averaged over each edge's carriers at 300 K", "program": "The DFT code and BoltzTraP2 26.3.1"}, "notes": ["The distance to the next band is the least at one k-point, among the states within 0.1 eV of the edge.", "Spin–orbit coupling on its heavy atoms can change the masses markedly.", "Spin–orbit coupling splits a degenerate valence top, and in our tests on nine cubic crystals made the holes' density-of-states mass 1.8 times lighter.", "The remaining notes are on the crystal's structure and ground state.", "Nearly all the compounds of Fr from which the hull is built are copies of like elements' compounds, so a missing competing phase is likelier than usual."], "caution": "Some of these results are doubtful; see the notes after them.", "values": {"electron_mass_mₑ": 0.24, "electron_density_of_states_mass_mₑ": 0.22, "effective_density_of_conduction_states_at_300_K_per_cm3": 2.6e+18, "conduction_bottom_at": "Γ", "distance_to_the_next_conduction_band_eV": 4.0, "hole_mass_mₑ": 1.2, "hole_density_of_states_mass_mₑ": 4.8, "effective_density_of_valence_states_at_300_K_per_cm3": 2.6e+20, "valence_top_at": "Γ", "distance_to_the_next_valence_band_eV": 0.0}, "structure": {"cell": {"a": 11.686}, "sites": [["Fr", "8c", 0.25, 0.25, 0.25], ["Sn", "4a", 0, 0, 0], ["I", "24e", 0.2463, 0, 0]], "relaxed_in": "r²SCAN+rVV10", "starting_structure": "a guess, made by putting other elements into another crystal's structure, with its cell estimated from like compounds, by learned potentials and a fit to DFT's volumes"}, "ground_state": {"method": "r²SCAN+rVV10", "program": "dft", "energy_above_hull_meV_per_atom": 0, "magnetic_order": "none"}, "notes_on_the_results": {"notes": ["Three bands meet at the valence top, to within 5 meV.", "The gap of these bands, 0.32 eV, is well under HSE06's with spin–orbit coupling, 0.68, so a light band's mass is probably too light.", "The remaining notes are on the crystal's structure and ground state.", "In r²SCAN+rVV10, a gap as narrow as this crystal's is often half the real one, or less."], "on_the_method": {"known_error": "These bands' gap is far from HSE06's, which our tests don't cover, and a light band's mass can then be off by a factor of two or more."}}, "run_times": {"this_property": ["r²SCAN+rVV10 single point with band energies, 2 runs (9 atoms, 4×4×4 k-mesh): 42 s (bands at 38 k-points) and 49 s (bands at 10 k-points) on 4 vCPUs (Intel Xeon).", "r²SCAN+rVV10 single point with band energies, 4 runs (9 atoms, 4×4×4 k-mesh): from 23 s (bands at 65 k-points) to 61 s (bands at 320 k-points) on 16 vCPUs (Intel Xeon), summing to 2.6 min.", "BoltzTraP2, band interpolation and Boltzmann transport (9 atoms, 7 bands, 260 irreducible k-points): 8 s on 4 vCPUs (AMD EPYC).", "Together these used 49 vCPU-minutes."]}}